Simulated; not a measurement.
{"formula": "CaPtGa3", "space_group": "Cmcm", "property": "Bader charges", "method": {"name": "r²SCAN, with Bader's analysis of the density", "program": "our DFT code", "known_error": "In our tests on over 100 crystals, our DFT code's and VASP's mean charges of an element differed by 0.01 e in the median, and by about 0.3 e at most, in perchlorates, where our DFT code's match a calculation with all the electrons."}, "notes": ["Sites are numbered by element in the order of the structure's list, and are given only where an element's atoms differ by 0.05 e or more.", "A Bader charge is not an oxidation state: in a salt it's usually smaller, and in an alloy it also counts how the atoms share the space.", "Our own script averages the atoms' charges, and gives any maximum of the density on a bond between two like atoms of a non-metal or metalloid to those atoms.", "Electrons between the atoms, as in an electride, count as an atom's unless the density has a maximum there.", "The values leave out spin–orbit coupling."], "caution": "The crystal's structure or ground state is in some doubt; see the notes after the results.", "structure": {"cell": {"a": 6.267, "b": 10.354, "c": 5.869}, "sites": [["Ca", "4c", 0, 0.2342, 0.25], ["Pt", "4c", 0, 0.8949, 0.25], ["Ga", "4c", 0, 0.6602, 0.25], ["Ga", "8e", 0.2778, 0, 0]], "relaxed_in": "r²SCAN", "starting_structure": "a guess, made by putting other elements into another crystal's structure, and relaxing or resizing it with learned potentials"}, "values": {"mean_charges_e": {"Ca": 1.43, "Pt": -1.4, "Ga": -0.01}, "charges_of_unlike_sites_e": {"Ga1": -0.28, "Ga2": 0.13}, "mean_basin_volumes_Å3": {"Ca": 14.0, "Pt": 26.8, "Ga": 18.1}}, "ground_state": {"method": "r²SCAN", "program": "our DFT code", "energy_above_hull_meV_per_atom": 0, "magnetic_order": "none"}, "notes_on_the_results": {"notes": ["The remaining notes are on the crystal's structure and ground state.", "Learned potentials relaxed some other structures of this formula and put them higher, and DFT didn't calculate them, so one may still be lower."]}, "run_times": {"this_property": ["Our DFT code, r²SCAN single point with Bader charges (10 atoms, 448 k-points): 24 s on 4 vCPUs (AMD EPYC)."]}}